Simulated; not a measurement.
{"formula": "Fr3P2", "space_group": "C2/c", "property": "relaxed structure and formation energy", "method": {"name": "r²SCAN+rVV10", "program": "dft", "known_error": "On compounds with a large volume per atom in our tests, it missed measured formation enthalpies by 0.06 eV per atom and volumes by 1.7% on average."}, "notes": ["A learned potential took the relaxation's first steps, and DFT finished it. No distortion of lower symmetry was looked for, except any that an order of spins or orbitals brings, so the crystal may be unstable against one.", "The values with spin–orbit coupling rest on a further run, with no atom moved and the spins started along c. All the others leave it out.", "The hull is built from a list of measured and predicted phases of these elements, in the same method. Most of those were relaxed by a learned potential and then loosely by DFT, which in a few left the potential's cell as it was.", "The states at the Fermi level are averaged over about 0.1 eV.", "A label such as Fr1 counts that element's sites, in the structure's order.", "Our list of phases has no other structure of this formula, so none was compared.", "Nearly all the compounds of Fr from which the hull is built are copies of like elements' compounds, so a missing competing phase is likelier than usual.", "Francium has no stable isotope, so this crystal is radioactive."], "caution": "Some of these results are doubtful; see the notes after them.", "values": {"formation_energy_eV_per_atom": -0.436, "energy_above_hull_meV_per_atom": 5, "band_gap_eV": 0.0, "states_at_fermi_level_per_eV_per_atom": 0.46, "unenhanced_sommerfeld_coefficient_mJ_per_K2_per_mol_of_atoms": 1.09, "density_g_per_cm3": 6.11, "volume_Å3_per_atom": 39.72, "magnetic_order": "ferromagnetic", "kind_of_order_is_decided_in_this_method": false, "net_moment_μB_per_formula_unit": 1.0, "formation_energy_with_spin_orbit_eV_per_atom": -0.444, "band_gap_with_spin_orbit_eV": 0.0, "states_at_fermi_level_with_spin_orbit_per_eV_per_atom": 0.47, "dimensions_of_bonding": 3, "is_polar": false, "nearest_neighbours_Å": {"P–P": 2.15, "Fr–P": 3.57}, "neighbours": {"Fr1": "6 P (2 at 3.73, 2 at 3.89 and 2 at 3.99 Å) and 2 Fr at 3.86 Å", "Fr2": "6 P at 3.57 to 4.12 Å and 4 Fr at 3.86 to 4.08 Å", "P": "1 P at 2.15 Å and 9 Fr at 3.57 to 4.12 Å"}, "lowest_mixture_of_other_formulas": [{"formula": "Fr4P3", "space_group": "Cmcm", "share_of_atoms": 0.933, "formation_energy_eV_per_atom": -0.473, "structure_is_by_analogy": true}, {"formula": "Fr", "share_of_atoms": 0.067}], "energy_above_that_mixture_meV_per_atom": 5}, "structure": {"cell": {"a": 9.258, "b": 9.531, "c": 9.301, "beta": 104.55}, "sites": [["Fr", "4e", 0, 0.1766, 0.25], ["Fr", "8f", 0.2044, 0.4589, 0.9724], ["P", "8f", 0.0763, 0.1982, 0.6797]], "relaxed_in": "r²SCAN+rVV10", "before_relaxation": {"source": "a guess, made by putting other elements into a structure that a learned potential had relaxed, and scaling its cell", "space_group": "C2/c", "cell": {"a": 9.48, "b": 9.854, "c": 9.477, "beta": 105.76}, "sites": [["Fr", "4e", 0, 0.1689, 0.25], ["Fr", "8f", 0.2082, 0.4546, 0.9706], ["P", "8f", 0.0745, 0.1981, 0.6777]]}}, "notes_on_the_results": {"notes": ["A rougher run with slight opposed spins ended close enough in energy to parallel spins that those may not be the lowest, so the kind of order isn't decided.", "The formation energy is relative to bcc Fr (a calculated form, as the solid has never been made) and black P (measured enthalpies usually start from red P or else from white P, which lies higher).", "The relaxed crystal is itself among the listed phases, one built by analogy.", "DFT often gives a metal weak moments that the real one lacks, so this one's may not be real."]}, "run_times": {"relaxation_and_ground_state": ["The learned potential PET-MAD, first guess at the structure, which DFT may not use (10 atoms): 11 s on 4 vCPUs (AMD EPYC).", "r²SCAN+rVV10 single point (10 atoms, 24 k-points, spin-polarised): 2.8 min on 4 vCPUs (Intel Xeon).", "r²SCAN+rVV10 single point, 12 runs (light settings): from 13 s (10 atoms, 96 k-points) to 4.2 min (40 atoms, 25 k-points, spin-polarised) on 16 vCPUs (Intel Xeon), summing to 15 min.", "r²SCAN+rVV10 relaxation, 3 runs (10 atoms): from 2.0 min (256 k-points, 4 steps) to 7.1 min (96 k-points, spin-polarised, 13 steps) on 16 vCPUs (Intel Xeon), summing to 12 min.", "r²SCAN+rVV10 single point with band energies, 3 runs (10 atoms, 256 k-points, spin-polarised): from 55 s (bands at 10 k-points) to 2.7 min (bands at 181 k-points) on 16 vCPUs (Intel Xeon), summing to 5.2 min.", "r²SCAN+rVV10 single point with density of states (10 atoms, 50 k-points, 400-point k-mesh for the density of states, spin-polarised): 54 s on 16 vCPUs (Intel Xeon).", "r²SCAN+rVV10+SOC single point with density of states (10 atoms, 50 k-points, 400-point k-mesh for the density of states): 8.8 min on 16 vCPUs (Intel Xeon).", "Together these used 11 vCPU-hours."]}}